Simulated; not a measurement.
{"property": "how strain changes a point defect's energies", "host": "α-Al2O3", "formula": "Al2O3", "defect": "Re on a site of Al", "symbol": "Re_Al", "method": "Plane-wave PAW DFT, in a supercell of 190 sites with one k-point away from Γ, Gaussian smearing of 0.01 eV and no symmetry, at 0 K and without vibrations, dispersion or spin–orbit coupling. Each charge starts from its own lowest site, structure and spin, which a search of many sites, rebonded shapes and random moves had found in r²SCAN and HSE06, without strain. HSE06 relaxed the atoms to 0.005 eV/Å without strain, and to 0.01 at each strain of the series. DD-r²SCAN and r²SCAN each moved the atoms again, without strain. Each method has its own lattice and elastic constants, and its cutoff's middle is 510 eV in HSE06, 570 eV in DD-r²SCAN and 570 eV in r²SCAN. DD-r²SCAN is a dielectric-dependent global hybrid on r²SCAN, whose 32.2% of exact exchange is the inverse of r²SCAN's optical permittivity. G₀W₀ gives only the slope of the host's gap, on r²SCAN's orbitals and lattice and among 4×4×4 k-points. Each relaxed cell was searched for lower electronic states, with an open shell's net spin held. A strained one starts from the unstrained structure and magnetic order, so another form may come lower under strain. Dipoles come from the stress less the perfect supercell's, averaged over the defect's own symmetry. Charged formation energies have Kumagai and Oba's correction, with r²SCAN's static permittivity and its slope in the strain. Their dipoles take the band edge's own slope, in place of the program's estimated offset.", "known_error": "Against measurements, and as a share of their mean size, HSE06 missed the volumes of 12 dopants in Si, Ge, GaAs and diamond by 20% on average, the pressure shifts of 16 levels in Si, Ge, GaAs and InP by 19%, and the traceless dipoles of 6 defects in Si and diamond by 26%, with every clear sign right. Most of those levels' shifts are largely the band's own. No other host was checked, and so no oxide or nitride.", "definitions": "Strain and stress are positive in tension. The conventional cell's a lies along x and its b in the plane of x and y, and tensors are listed as xx, yy, zz, yz, xz and xy. The elastic dipole is minus the formation energy's slope in the strain, with the atoms' chemical potentials fixed. The relaxation volume is that energy's slope in the pressure, where 1 Å³ is 6.24 meV/GPa. It's the crystal's change of volume at a fixed number of sites. An atom's listed neighbours are only its nearest, and may leave out bonds that are over about a tenth longer. A charged defect's values depend on where its electrons go, and have the Fermi level tied to the valence band's top unless they name the conduction band. Where a strain splits either edge, dipoles and slopes take its mean, while the series takes the highest valence state and the lowest conduction one. Under biaxial strain the crystal is a film on the named plane with a free face, and under uniaxial stress a bar along the named direction with free sides, both by linear elasticity. Slopes are for the printed orientation under each equivalent plane or direction. The series takes at each sign the one that lowers the energy most, as if the defect could turn. Each charge is oriented and turned by itself, so the difference of two charges' printed slopes needn't be a level's. The values hold only for the printed form and its copies under the host's symmetry. Any form on an unlike site or along an unlike bond wasn't strained, though it can lie close in energy and have slopes of the other sign.", "notes": ["By the search it can also take the charge -4, -2, +2, +3 and +4, at which it wasn't strained.", "All the methods share a supercell and k-point that needn't have the host's symmetry. Where an unpaired electron has nearly equal orbitals to choose from, that can pick one or turn the dipole."], "host_crystal": {"space_group": "R-3c", "a_b_c_Å": {"HSE06": [4.753, 4.753, 12.98], "DD-r²SCAN": [4.719, 4.719, 12.89], "r²SCAN": [4.759, 4.759, 12.996]}, "volume_per_atom_Å3": {"HSE06": 8.46, "DD-r²SCAN": 8.29, "r²SCAN": 8.5}, "bulk_modulus_GPa": {"HSE06": 258, "DD-r²SCAN": 277, "r²SCAN": 255}, "elastic_constants_in_HSE06_GPa": {"C11": 500, "C12": 166, "C13": 121, "C14": 21, "C24": -21, "C33": 503, "C44": 150, "C56": 21, "C66": 167}, "band_gap_eV": {"HSE06": 8.17, "DD-r²SCAN": 10.51, "r²SCAN": 7.15}, "gap_under_pressure_meV_per_GPa": {"HSE06": 51.3, "DD-r²SCAN": 50.2, "r²SCAN": 49.6, "G₀W₀": 56.8}, "dipole_to_add_per_unit_charge_for_the_conduction_band_in_HSE06_eV": [17.6, 17.6, 5.3, 0.0, 0.0, 0.0]}, "states": [{"charge": 1, "net_spin_μB": 3, "structure_in_HSE06": {"point_group_within_0.04_Å": "3", "in_words": "One Re has 6 O at 1.97 to 2.01 Å and 1 Al at 2.73 Å, and lies on a site of Al, which in the perfect crystal has 6 neighbours at a mean 1.91 Å. The largest moments, in μB, are 2.25 on Re, 0.11 on O, 0.11 on O and 0.11 on O.", "nearest_atoms_Å": ["Re 0.00 0.00 0.00", "O -0.78 1.56 0.91", "O -0.96 -1.46 0.91", "O 1.75 -0.10 0.91", "O 0.78 -1.29 -1.33", "O -1.51 -0.03 -1.33", "O 0.73 1.32 -1.33", "Al 0.00 0.00 -2.73"]}, "Bader_charges_and_volumes_in_HSE06": "Re +2.31 e and 10.7 Å³; the perfect host's Al +2.59 e and 3.1 Å³; the perfect host's O -1.72 e and 12.0 Å³", "elastic_dipole_eV": {"HSE06": [10.4, 10.4, 17.3, 0.0, 0.0, 0.0], "DD-r²SCAN": [11.4, 11.4, 18.3, 0.0, 0.0, 0.0], "r²SCAN": [10.7, 10.7, 17.5, 0.0, 0.0, 0.0]}, "relaxation_volume_Å3": {"HSE06": 8.0, "DD-r²SCAN": 8.0, "r²SCAN": 8.2}, "relaxation_volume_with_the_Fermi_level_at_the_conduction_band_Å3": {"HSE06": 16.2, "DD-r²SCAN": 16.1, "r²SCAN": 16.2}, "slopes_of_the_formation_energy": {"meV_per_%_of_biaxial_strain": {"(0 0 1)": {"HSE06": -125, "DD-r²SCAN": -140, "r²SCAN": -131}}, "meV_per_%_of_strain_under_uniaxial_stress": {"[1 0 0], [0 1 0], [1 1 0]": {"HSE06": -44, "DD-r²SCAN": -50, "r²SCAN": -46}}}}, {"charge": 0, "net_spin_μB": 2, "structure_in_HSE06": {"point_group_within_0.04_Å": "1", "in_words": "One Re has 6 O at 2.00 to 2.07 Å and 4 Al at 2.69 to 2.84 Å, and lies on a site of Al, which in the perfect crystal has 6 neighbours at a mean 1.91 Å. The largest moments, in μB, are 1.54 on Re.", "nearest_atoms_Å": ["Re 0.00 0.00 0.00", "O 1.77 -0.13 0.93", "O -0.82 1.61 0.94", "O -1.53 -0.04 -1.35", "O -1.02 -1.51 0.93", "O 0.73 1.34 -1.39", "O 0.78 -1.34 -1.38", "Al 0.00 -0.02 -2.69", "Al -0.02 2.76 -0.44", "Al 2.40 -1.41 -0.45", "Al -2.42 -1.42 -0.43"]}, "Bader_charges_and_volumes_in_HSE06": "Re +1.79 e and 12.1 Å³", "elastic_dipole_eV": {"HSE06": [13.3, 14.6, 13.2, 0.6, -1.1, 0.0], "DD-r²SCAN": [14.6, 16.1, 14.2, 0.7, -1.3, -0.1], "r²SCAN": [13.5, 14.9, 13.2, 0.7, -1.2, 0.0]}, "relaxation_volume_Å3": {"HSE06": 8.5, "DD-r²SCAN": 8.7, "r²SCAN": 8.7}, "slopes_of_the_formation_energy": {"meV_per_%_of_biaxial_strain": {"(0 0 1)": {"HSE06": -216, "DD-r²SCAN": -239, "r²SCAN": -222}}, "meV_per_%_of_strain_under_uniaxial_stress": {"[1 0 0]": {"HSE06": -66, "DD-r²SCAN": -73, "r²SCAN": -68}, "[0 1 0]": {"HSE06": -78, "DD-r²SCAN": -88, "r²SCAN": -82}, "[1 1 0]": {"HSE06": -82, "DD-r²SCAN": -91, "r²SCAN": -86}}}}, {"charge": -1, "net_spin_μB": 1, "structure_in_HSE06": {"point_group_within_0.04_Å": "1", "in_words": "One Re has 6 O at 2.07 to 2.13 Å and 4 Al at 2.58 to 2.81 Å, and lies on a site of Al, which in the perfect crystal has 6 neighbours at a mean 1.91 Å. The largest moments, in μB, are 0.77 on Re.", "nearest_atoms_Å": ["Re 0.00 0.00 0.00", "O -0.80 1.62 1.00", "O -1.56 -0.06 -1.37", "O 1.83 -0.16 0.97", "O 0.83 -1.37 -1.35", "O -1.02 -1.56 1.01", "O 0.80 1.38 -1.41", "Al 0.04 -0.01 -2.58", "Al 0.02 2.68 -0.40", "Al -2.33 -1.39 -0.37", "Al 2.40 -1.40 -0.39"]}, "Bader_charges_and_volumes_in_HSE06": "Re +1.22 e and 13.6 Å³", "elastic_dipole_eV": {"HSE06": [19.2, 19.3, 11.0, -0.8, -2.0, 0.2], "DD-r²SCAN": [21.3, 21.2, 11.2, -0.6, -1.5, 0.2], "r²SCAN": [20.6, 19.8, 9.2, -0.4, -1.2, 0.1]}, "relaxation_volume_Å3": {"HSE06": 10.1, "DD-r²SCAN": 10.3, "r²SCAN": 10.2}, "relaxation_volume_with_the_Fermi_level_at_the_conduction_band_Å3": {"HSE06": 1.9, "DD-r²SCAN": 2.2, "r²SCAN": 2.3}, "slopes_of_the_formation_energy": {"meV_per_%_of_biaxial_strain": {"(0 0 1)": {"HSE06": -331, "DD-r²SCAN": -371, "r²SCAN": -361}}, "meV_per_%_of_strain_under_uniaxial_stress": {"[1 0 0]": {"HSE06": -117, "DD-r²SCAN": -133, "r²SCAN": -133}, "[0 1 0]": {"HSE06": -111, "DD-r²SCAN": -126, "r²SCAN": -122}, "[1 1 0]": {"HSE06": -121, "DD-r²SCAN": -134, "r²SCAN": -128}}}}], "levels": [{"transition": "(+1/0)", "above_the_valence_band_eV": {"HSE06": 4.75, "DD-r²SCAN": 5.84, "r²SCAN": 4.06}, "growth_of_its_distance_from_the_valence_band_meV_per_GPa": {"HSE06": 3, "DD-r²SCAN": 4, "r²SCAN": 3}, "growth_of_its_distance_from_the_conduction_band_meV_per_GPa": {"HSE06": 48, "DD-r²SCAN": 46, "r²SCAN": 47}}, {"transition": "(0/-1)", "above_the_valence_band_eV": {"HSE06": 6.05, "DD-r²SCAN": 7.24, "r²SCAN": 5.29}, "growth_of_its_distance_from_the_valence_band_meV_per_GPa": {"HSE06": 10, "DD-r²SCAN": 10, "r²SCAN": 9}, "growth_of_its_distance_from_the_conduction_band_meV_per_GPa": {"HSE06": 41, "DD-r²SCAN": 40, "r²SCAN": 40}}], "agreement_of_the_methods": "Each of the defect's volumes and slopes has 3 methods. Of the 18 that aren't close to zero, they agree on every sign, and their range is a median 10% of the largest size. They agree on the order of the charges' volumes.", "series_in_HSE06": {"hydrostatic_pressure": {"volume_change_%": [-1.5, 0.0, 1.5], "pressure_GPa": [3.99, 0.0, -3.74], "band_gap_eV": [8.369, 8.17, 7.973], "charge_+1": {"change_in_formation_energy_meV": [198, 0, -190], "the_same_at_the_conduction_band_meV": [397, 0, -387], "mean_distance_from_Re_to_its_6_nearest_O_Å": [1.985, 1.992, 1.998]}, "charge_0": {"change_in_formation_energy_meV": [210, 0, -201], "mean_distance_from_Re_to_its_6_nearest_O_Å": [2.035, 2.043, 2.051]}, "charge_-1": {"change_in_formation_energy_meV": [248, 0, -240], "mean_distance_from_Re_to_its_6_nearest_O_Å": [2.086, 2.095, 2.104]}, "(+1/0)_above_the_valence_band_eV": [4.762, 4.75, 4.739], "(0/-1)_above_the_valence_band_eV": [6.089, 6.051, 6.011]}, "biaxial_strain_on_(0 0 1)": {"strain_%": [-2.0, -1.0, 0.0, 1.0, 2.0], "stress_GPa": [-13.01, -6.29, 0.0, 5.88, 11.37], "volume_change_per_unit_strain": 1.52, "band_gap_eV": [8.594, 8.408, 8.17, 7.843, 7.519], "rise_of_the_valence_top_beyond_its_mean_slope_meV": [222, 88, 0, -2, -6], "charge_+1": {"change_in_formation_energy_meV": [475, 213, 0, -125, -249], "the_same_at_the_conduction_band_meV": [899, 451, 0, -452, -900], "mean_distance_from_Re_to_its_6_nearest_O_Å": [1.977, 1.985, 1.992, 1.999, 2.006]}, "charge_0": {"change_in_formation_energy_meV": [422, 214, 0, -217, -436], "mean_distance_from_Re_to_its_6_nearest_O_Å": [2.026, 2.034, 2.043, 2.051, 2.06]}, "charge_-1": {"change_in_formation_energy_meV": [385, 228, 0, -354, -737], "mean_distance_from_Re_to_its_6_nearest_O_Å": [2.074, 2.084, 2.095, 2.105, 2.115]}, "(+1/0)_above_the_valence_band_eV": [4.697, 4.751, 4.75, 4.658, 4.562], "(0/-1)_above_the_valence_band_eV": [6.014, 6.065, 6.051, 5.914, 5.75]}, "uniaxial_stress_along_[1 0 0]_unless_another_is_named": {"strain_%": [-1.0, 0.0, 1.0], "stress_GPa": [-4.3, 0.0, 4.23], "volume_change_per_unit_strain": 0.53, "band_gap_eV": [8.242, 8.17, 8.053], "rise_of_the_valence_top_beyond_its_mean_slope_meV": [40, 0, 0], "charge_+1": {"change_in_formation_energy_meV": [83, 0, -44], "the_same_at_the_conduction_band_meV": [155, 0, -161], "mean_distance_from_Re_to_its_6_nearest_O_Å": [1.989, 1.992, 1.994]}, "charge_0": {"direction": ["[1 0 0]", null, "[1 1 0]"], "change_in_formation_energy_meV": [65, 0, -84], "mean_distance_from_Re_to_its_6_nearest_O_Å": [2.04, 2.043, 2.046]}, "charge_-1": {"direction": ["[0 1 0]", null, "[1 1 0]"], "change_in_formation_energy_meV": [67, 0, -127], "mean_distance_from_Re_to_its_6_nearest_O_Å": [2.091, 2.095, 2.099]}, "(+1/0)_above_the_valence_band_eV": [4.732, 4.75, 4.71], "(0/-1)_above_the_valence_band_eV": [6.052, 6.051, 6.008]}}, "run_times": ["HSE06 relaxation and search for lower states of the perfect supercell, in the DFT code (190 atoms): 35 s on one H200.", "HSE06 relaxation and search for lower states, in the DFT code, 3 runs (190 atoms): 34 to 72 s each on one H100.", "HSE06 relaxations and searches for lower states under strain of the perfect supercell, in the DFT code (190 atoms): 43 s on one H100.", "HSE06 relaxations and searches for lower states under strain of the perfect supercell, in the DFT code, 4 runs (190 atoms): 38 to 74 s each on one H200.", "HSE06 relaxations and searches for lower states under strain, in the DFT code, 3 runs (190 atoms): 168 to 482 s each on one H100.", "DD-r²SCAN relaxation and search for lower states of the perfect supercell, in the DFT code (190 atoms): 36 s on one H200.", "DD-r²SCAN relaxation and search for lower states, in the DFT code, 3 runs (190 atoms): 34 to 118 s each on one H100.", "r²SCAN relaxation and search for lower states of the perfect supercell, in the DFT code (190 atoms): 118 s on 8 vCPUs (AMD EPYC).", "r²SCAN relaxation and search for lower states, in the DFT code, 3 runs (190 atoms): 338 to 992 s each on 8 vCPUs (AMD EPYC 9755, Intel Xeon)."]}